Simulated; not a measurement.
{"formula": "Gd11Y5O24", "space_group": "C2", "property": "spontaneous polarisation and its reversal", "method": {"name": "r²SCAN, by the Berry phase along a path from a relaxed non-polar structure, at 0 K", "program": "The DFT code, with our own scripts for that structure, the path, the branch and the barrier", "known_error": "The error of these figures isn't known, since our tests against measurement counted no such run."}, "notes": ["Of two far references that were found, DFT was given only the one that a learned potential, PET-OMat, chose after relaxing each itself. No value here is the potential's.", "The search can miss a real ferroelectric, as in our tests it did NaNO₂, which reverses by turning its groups.", "The remaining notes are on the crystal's structure and ground state.", "The gap in r²SCAN is typically 20 to 30% too narrow, by our tests.", "r²SCAN can choose the wrong magnetic order, or give one to a crystal that really has none."], "caution": "Some of these results are doubtful; see the notes after them.", "values": {"spontaneous_polarisation_μC_per_cm2": null, "switching_barrier_upper_bound_meV_per_atom": null, "polar_well_depth_upper_bound_meV_per_atom": null, "ideal_switching_field_upper_bound_MV_per_cm": null}, "structure": {"cell": {"a": 15.182, "b": 10.738, "c": 10.741, "beta": 134.95}, "sites": [["Gd", "2a", 0, -0.0003, 0], ["Gd", "2a", 0, 0.5, 0], ["Gd", "2b", 0, 0.4355, 0.5], ["Gd", "4c", 0.2173, 0.9673, 0.4679], ["Gd", "4c", 0.2181, 0.4677, 0.9682], ["Gd", "4c", 0.2495, 0.217, 0.7171], ["Gd", "4c", 0.2498, 0.7182, 0.7816], ["Y", "2b", 0, 0.9346, 0.5], ["Y", "4c", 0.0005, 0.217, 0.7499], ["Y", "4c", -0.0002, 0.7181, 0.2502], ["O", "4c", 0.0962, 0.0871, 0.4871], ["O", "4c", 0.0976, 0.3463, 0.9868], ["O", "4c", 0.0978, 0.5892, 0.7084], ["O", "4c", 0.0978, 0.8463, 0.2086], ["O", "4c", 0.1279, 0.8588, 0.7786], ["O", "4c", 0.1288, 0.0783, 0.9769], ["O", "4c", 0.1287, 0.3563, 0.4761], ["O", "4c", 0.1288, 0.5782, 0.2814], ["O", "4c", 0.1375, 0.816, 0.5175], ["O", "4c", 0.1394, 0.6204, 0.0179], ["O", "4c", 0.1396, 0.1202, 0.2616], ["O", "4c", 0.1396, 0.3155, 0.7608]], "relaxed_in": "r²SCAN", "starting_structure": "a guess, made by putting other elements into another crystal's structure, and relaxing or resizing it with learned potentials"}, "ground_state": {"method": "r²SCAN", "program": "dft", "energy_above_hull_meV_per_atom": 0, "magnetic_order": "ferrimagnetic"}, "notes_on_the_results": {"notes": ["This run failed a check, so its figures are only in these notes, as calculated, and aren't given as values. The route that was found is so long and so high that it says little of the crystal's own polarisation.", "The polarisation came out under 0.3 μC/cm². The polarisation is the change from the reference, a non-polar structure halfway to the reversed crystal, on the one branch that the Berry phase follows over 11 points of a path from there to the crystal, which are interpolated and not relaxed. It is the charge that this route carries, and one that moves other atoms, or turns whole molecules, can give another size or the opposite sign.", "Relaxed with its symmetry held, the reference has space group C222, and came out 479 meV per atom above the crystal.", "With its own axes and origin, it has a = 11.131 Å, b = 12.081 Å and c = 8.307 Å, with Gd at 2a (0, 0, 0), Gd at 2b (0, 0.5, 0), Gd at 2c (0.5, 0, 0.5), Gd at 4g (0, 0.2493, 0), Gd at 4h (0, 0.25, 0.5), Gd at 4k (0.25, 0.25, 0.2521), Gd at 4k (0.25, 0.25, 0.7546), Y at 2d (0, 0, 0.5), Y at 8l (0.2493, 0.0002, 0.7473), O at 8l (0.0968, 0.1229, 0.7533), O at 8l (0.0973, 0.3772, 0.2522), O at 8l (0.1375, 0.1221, 0.4143), O at 8l (0.1393, 0.3755, 0.9123), O at 8l (0.1408, 0.1252, 0.0893) and O at 8l (0.1409, 0.375, 0.5872).", "Barrier to reversal: 479 meV per atom, since the reference is the top of the path. Another route could be easier.", "No switching field is given, since that needs a clear barrier, and a polarisation that is sizeable and grows steadily all along the path.", "The path has a gap at every point that was calculated, and the reference's is 1.59 eV.", "The search found only far references, which take a large shear, or a shift of over 1.2 Å for some atom or 0.56 Å as a root mean square. A real crystal may well not switch by so long a route.", "A path with a barrier of over 300 meV per atom doesn't show that a field could reverse the crystal."]}, "run_times": {"this_property": ["The learned potential PET-OMat, screening of polarisation-switching paths (40 atoms, 2 paths): 34 s on 4 vCPUs (AMD EPYC).", "r²SCAN relaxation, 2 runs (40 atoms, spin-polarised): 33 s (3×3×3 k-mesh, 2 steps) and 79 s (16 k-points, 10 steps) on 16 vCPUs (AMD EPYC).", "r²SCAN single point (40 atoms, 105 k-points, spin-polarised): 80 s on 16 vCPUs (AMD EPYC).", "r²SCAN single point with band energies, 2 runs (40 atoms, 105 k-points, spin-polarised): 83 s (bands at 4 k-points) and 2.0 min (bands at 35 k-points) on 16 vCPUs (AMD EPYC).", "r²SCAN single point with Berry-phase polarisation, 11 runs (40 atoms, 3×3×3 k-mesh, spin-polarised): 4.2 to 7.1 min each on 16 vCPUs (AMD EPYC), summing to 67 min.", "Together these used 20 vCPU-hours."]}}